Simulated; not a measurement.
{"series": "Covers on the 1.29 nm (100) film of NiAl (CsCl type) with both faces ending in Al", "what_changes": "the element on its upper face, at 6.1 atoms per nm²", "about": "These values are gathered from the members' own records, and the series may have further members that aren't given here. A pair of members is compared in the methods that have both. The methods disagree on it if two put it in opposite orders, each by more than any stated margin, and it's otherwise too close to tell if one is within that margin. Signs are counted likewise. A percentage is null where the mean size is within the margin. Agreement between methods doesn't show that they're right.", "quantities": [{"quantity": "the change in the ballistic conductance along [010], in % of the bare film's", "methods_and_checks": ["Plane-wave DFT in VASP, for perfect, free-standing cuts through the crystal, relaxed in r²SCAN, and scaled to each other method's lattice. The cover has one atom in every 2 repeats of the bare film, or 6.1 per nm². It's perfectly ordered, so it changes the bands but scatters nothing. Its atoms lie 4.0 Å apart, in rows that are 4.0 Å apart and run at 45° to [010] and 0° to [011]. Sizes are nominal. The ballistic conductance counts the open channels at 300 K, and isn't a resistivity. It hasn't been checked against measurements."], "members": [{"member": "Cl", "r²SCAN": -5.0, "PBEsol": -7.0, "RPBE": -9.0}, {"member": "F", "r²SCAN": 5.0, "PBEsol": 3.0, "RPBE": 1.0}, {"member": "H", "r²SCAN": -10.0, "PBEsol": -13.0, "RPBE": -13.0}, {"member": "N", "r²SCAN": -10.0, "PBEsol": -11.0, "RPBE": -14.0}, {"member": "O", "r²SCAN": -13.0, "PBEsol": -14.0, "RPBE": -14.0}], "agreement": {"margin": 3.0, "all methods": {"on_each_member's_sign": {"agree": 4, "disagree": 0, "too_close_to_tell": 1}, "on_each_pair's_order": {"agree": 7, "disagree": 0, "too_close_to_tell": 3}}, "PBEsol against r²SCAN": {"on_each_member's_sign": {"agree": 4, "disagree": 0, "too_close_to_tell": 1}, "on_each_pair's_order": {"agree": 7, "disagree": 0, "too_close_to_tell": 3}, "mean_difference": -1.8, "mean_absolute_difference_as_percent_of_the_mean_size": 20.9, "mean_absolute_difference_in_changes_between_members_as_percent_of_their_mean_size": 12.2}, "RPBE against r²SCAN": {"on_each_member's_sign": {"agree": 4, "disagree": 0, "too_close_to_tell": 1}, "on_each_pair's_order": {"agree": 7, "disagree": 0, "too_close_to_tell": 3}, "mean_difference": -3.2, "mean_absolute_difference_as_percent_of_the_mean_size": 37.2, "mean_absolute_difference_in_changes_between_members_as_percent_of_their_mean_size": 17.1}}}, {"quantity": "the change in the ballistic conductance along [011], in % of the bare film's", "methods_and_checks": ["Plane-wave DFT in VASP, for perfect, free-standing cuts through the crystal, relaxed in r²SCAN, and scaled to each other method's lattice. The cover has one atom in every 2 repeats of the bare film, or 6.1 per nm². It's perfectly ordered, so it changes the bands but scatters nothing. Its atoms lie 4.0 Å apart, in rows that are 4.0 Å apart and run at 45° to [010] and 0° to [011]. Sizes are nominal. The ballistic conductance counts the open channels at 300 K, and isn't a resistivity. It hasn't been checked against measurements."], "members": [{"member": "Cl", "r²SCAN": -3.0, "PBEsol": -4.0, "RPBE": -6.0}, {"member": "F", "r²SCAN": 4.0, "PBEsol": 2.0, "RPBE": 1.0}, {"member": "H", "r²SCAN": -7.0, "PBEsol": -9.0, "RPBE": -10.0}, {"member": "N", "r²SCAN": -9.0, "PBEsol": -10.0, "RPBE": -12.0}, {"member": "O", "r²SCAN": -14.0, "PBEsol": -14.0, "RPBE": -14.0}], "agreement": {"margin": 3.0, "all methods": {"on_each_member's_sign": {"agree": 3, "disagree": 0, "too_close_to_tell": 2}, "on_each_pair's_order": {"agree": 8, "disagree": 0, "too_close_to_tell": 2}}, "PBEsol against r²SCAN": {"on_each_member's_sign": {"agree": 3, "disagree": 0, "too_close_to_tell": 2}, "on_each_pair's_order": {"agree": 9, "disagree": 0, "too_close_to_tell": 1}, "mean_difference": -1.2, "mean_absolute_difference_as_percent_of_the_mean_size": 16.2, "mean_absolute_difference_in_changes_between_members_as_percent_of_their_mean_size": 11.9}, "RPBE against r²SCAN": {"on_each_member's_sign": {"agree": 3, "disagree": 0, "too_close_to_tell": 2}, "on_each_pair's_order": {"agree": 8, "disagree": 0, "too_close_to_tell": 2}, "mean_difference": -2.4, "mean_absolute_difference_as_percent_of_the_mean_size": 32.4, "mean_absolute_difference_in_changes_between_members_as_percent_of_their_mean_size": 14.3}}}]}